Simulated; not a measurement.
{"material": "Cm InGa₃N₄(010) [wurtzite (11-20)] on I4₁/amd TiO₂(112)", "family": "junctions of semiconductors and insulators", "design": {"substrate": "TiO2 I4_1/amd", "film": "InGa3N4", "fit": 1}, "method": "One abrupt interface between two stoichiometric slabs in vacuum, at 0 K, with the film strained to the substrate. Indices are on the axes of each space group's standard setting. Each crystal was relaxed beforehand in r²SCAN+rVV10 in VASP. The learned potential PET-MAD ranked its faces and endings, and with D3 chose the arrangement, and but for magnetic metals and some other magnets set the film's thinning and inner displacements and each slab's far face, which DFT holds as they are. r²SCAN+rVV10 in our DFT code (PAW, 480 eV, dipole correction) relaxed up to 6 Å on each side of the interface, and the same atoms of each slab alone, for up to three pairs of endings. The values are those of the pair with the highest work of separation less the cost of its two cuts, which is the potential's less what the bare slabs gain in DFT. Band edges are those of the unstrained bulk crystals in HSE06, plus any spin–orbit shift from r²SCAN in VASP, lined up by the atoms' potentials in each slab's middle, and followed to the interface along any field there.", "check_against_measurements": {"summary": "The valence offsets were compared with published measurements on 103 pairs, whatever face was measured, and the conduction offsets on 40, many of them derived from measured gaps. They were 0.91 and 0.93 eV off (root mean square). Half of the valence offsets were within 0.38 eV, but 19 missed by over 1 eV, and the worst by 3.9 eV. Sorted afterwards, those with a face that is said to be made neutral by a partly filled plane, or with a warning of a field, did no better than predicting no change, and those with a gap of over 6 eV were about 1.2 eV off. The work and the dipole are unchecked. About a fifth of the library was added after this comparison: most of its magnets, ordered alloys and semimetals, every crystal of over 24 atoms, and those with Pr, Nd or a noble gas.", "properties": {"valence offset": {"bar": "missed, with a mean error in a change of 0.92 eV, against a bar of 0.35 and 1.76 for predicting no change", "least_change_taken_as_resolved": "0.95 eV"}, "conduction offset": {"bar": "missed, with a mean error in a change of 0.70 eV, against a bar of 0.35 and 1.42 for predicting no change", "least_change_taken_as_resolved": "0.95 eV"}}}, "known_limit": "Our DFT code often warns that a k-mesh, which is shifted off Γ, lacks the crystal's symmetry. For 107 bulk crystals with that warning, the HSE06 gaps were within 0.1 eV of VASP's. Its effect on the slabs is untested.", "warnings": ["InGa₃N₄ is a small ordered cell, which stands for a crystal whose mixed atoms are usually disordered. Its gap and band edges may differ from a random one's by a few tenths of an eV.", "Nothing tests how far the two crystals would react in time, or whether this interface could be grown. Other faces, endings or oxygen contents can give very different values."], "substrate": {"formula": "TiO2", "space_group": "I4_1/amd", "lattice_lengths_A": [3.785, 3.785, 9.516], "face": "(112)", "cells_in_the_ending": 1, "outer_planes_before_relaxing": "O₂, Ti₂ at 1.0 Å, O₂ at 1.9 Å, O₂ at 2.3 Å", "on_the_relaxed_bare_face": "each element's outermost atom lies at a depth of 0.0 Å for O and 1.0 Å for Ti", "hse06_gap_eV": 3.59, "r2scan_rvv10_gap_without_spin_orbit_coupling_eV": 2.48, "spin_orbit_coupling_included": false, "bare_ionisation_energy_eV": 8.77, "bare_electron_affinity_eV": 5.17}, "film": {"formula": "InGa3N4", "space_group": "Cm", "lattice_lengths_A": [12.058, 3.263, 5.677], "face": "(010)", "cells_in_the_ending": 1, "outer_planes_before_relaxing": "InGa₃N₄, InGa₃N₄ at 1.6 Å", "on_the_relaxed_bare_face": "each element's outermost atom lies at a depth of 0.0 Å for N, 0.1 Å for In and 0.4 Å for Ga", "note": "The lattice lengths are the unstrained crystal's, and the bare levels the strained film's.", "hse06_gap_eV": 2.19, "r2scan_rvv10_gap_without_spin_orbit_coupling_eV": 1.36, "spin_orbit_coupling_included": true, "bare_ionisation_energy_eV": 6.14, "bare_electron_affinity_eV": 3.95}, "fit": "1 cell of InGa₃N₄(010) on 2 of TiO₂(112), with [001] along [11-1], in 58.5 Å² and 208 atoms; the film is strained by +0.4% and −3.8% in the plane and +1.6% along its normal", "values": {"valence_offset_eV": 1.42, "conduction_offset_eV": 0.02, "work_of_separation_J_per_m2": 1.96, "shortest_distance_across_A": 1.86, "interface_dipole_eV": -1.21, "alignment": "between types I and II, as the two conduction edges are nearly level"}, "standard_errors": {}, "definitions": {"valence_offset_eV": "The film's valence edge less the substrate's.", "conduction_offset_eV": "The film's conduction edge less the substrate's.", "work_of_separation_J_per_m2": "The energy to part the interface into two relaxed slabs, with the film still strained.", "shortest_distance_across_A": "The shortest distance between an atom of the substrate and one of the film.", "interface_dipole_eV": "How far joining raises the film's levels against the substrate's, from where a common vacuum level puts them."}, "search": ["the learned potential PET-MAD, with D3's dispersion, relaxed 32 placings, and has a work of separation of 1.91 J/m² for this one", "TiO₂ ends, before relaxing and in one cell of its face, in O₂, Ti₂ at 1.0 Å, O₂ at 1.9 Å, O₂ at 2.3 Å", "InGa₃N₄ ends, before relaxing and in one cell of its face, in InGa₃N₄, InGa₃N₄ at 1.6 Å", "InGa₃N₄'s indices are on its ordered cell's axes, and its (010) is the (11-20) face of its parent wurtzite"], "other_endings": [], "bonding": "shortest distance across 1.86 Å (Ga–O, the film's atom first); contacts within 1.17 times their covalent radii and 0.7 Å of both atoms' shortest: Ga–O 5.1 per nm² at 1.86–1.88 Å, In–O 1.7 per nm² at 2.04 Å, N–Ti 6.8 per nm² at 2.10–2.22 Å", "structure": {"cell_A": [[0.0, 5.459, 0.0], [-10.706, 0.0, 0.0], [0.0, 0.0, 56.0]], "symbols": "O O Ti Ti O O O O Ti Ti O O O O Ti Ti O O O O Ti Ti O O O O Ti Ti O O O O Ti Ti O O O O Ti Ti O O O O Ti Ti O O O O Ti Ti O O O O Ti Ti O O O O Ti Ti O O O O Ti Ti O O O O Ti Ti O O O O Ti Ti O O O O Ti Ti O O O O Ti Ti O O In Ga Ga Ga N N N N In Ga Ga Ga N N N N In Ga Ga Ga N N N N In Ga Ga Ga N N N N In Ga Ga Ga N N N N In Ga Ga Ga N N N N In Ga Ga Ga N N N N In Ga Ga Ga N N N N In Ga Ga Ga N N N N In Ga Ga Ga N N N N In Ga Ga Ga N N N N In Ga Ga Ga N N N N In Ga Ga Ga N N N N In Ga Ga Ga N N N N", "substrate_atoms": 96, "positions_from_the_learned_potential_A": [[-1.26, 4.95, 7.54], [-0.08, 2.22, 7.53], [-1.13, 1.0, 8.52], [-0.22, 3.73, 8.52], [-10.64, 0.15, 9.52], [-1.41, 2.88, 9.52], [-4.02, 3.52, 9.78], [-2.67, 0.79, 9.78], [-3.93, 5.18, 10.8], [-2.76, 2.45, 10.8], [-2.67, 4.19, 11.77], [-4.03, 1.46, 11.77], [-1.36, 2.12, 12.15], [-10.68, 4.85, 12.15], [-1.34, 3.83, 13.12], [-0.0, 1.1, 13.12], [-0.0, 2.83, 14.09], [-1.34, 0.1, 14.09], [-4.01, 0.79, 14.48], [-2.68, 3.52, 14.48], [-4.01, 2.52, 15.45], [-2.68, 5.25, 15.45], [-2.68, 1.52, 16.42], [-4.01, 4.25, 16.42], [-1.34, 4.94, 16.81], [-0.0, 2.21, 16.81], [-1.34, 1.21, 17.78], [0.0, 3.94, 17.78], [-0.0, 0.21, 18.75], [-1.34, 2.94, 18.75], [-4.01, 3.62, 19.14], [-2.68, 0.9, 19.14], [-4.01, 5.35, 20.11], [-2.68, 2.62, 20.11], [-2.63, 4.36, 21.02], [-4.03, 1.62, 21.08], [-1.37, 2.27, 21.49], [-10.7, 5.04, 21.45], [-1.32, 4.02, 22.42], [-10.7, 1.31, 22.42], [-0.07, 2.99, 23.44], [-1.13, 0.22, 23.53], [-3.95, 1.06, 23.76], [-2.75, 3.91, 23.61], [-3.94, 2.84, 24.73], [-2.61, 0.13, 24.7], [-2.26, 2.05, 25.22], [-4.08, 4.54, 25.46], [-6.62, 4.95, 7.54], [-5.43, 2.22, 7.53], [-6.48, 1.0, 8.52], [-5.57, 3.73, 8.52], [-5.29, 0.15, 9.52], [-6.76, 2.88, 9.52], [-9.37, 3.52, 9.78], [-8.03, 0.79, 9.78], [-9.29, 5.18, 10.8], [-8.11, 2.45, 10.8], [-8.02, 4.19, 11.77], [-9.38, 1.46, 11.77], [-6.72, 2.12, 12.15], [-5.33, 4.85, 12.15], [-6.69, 3.83, 13.12], [-5.35, 1.1, 13.12], [-5.35, 2.83, 14.09], [-6.69, 0.1, 14.09], [-9.37, 0.79, 14.48], [-8.03, 3.52, 14.48], [-9.37, 2.52, 15.45], [-8.03, 5.25, 15.45], [-8.03, 1.52, 16.42], [-9.37, 4.25, 16.42], [-6.69, 4.94, 16.81], [-5.35, 2.21, 16.81], [-6.69, 1.21, 17.78], [-5.35, 3.94, 17.78], [-5.35, 0.21, 18.75], [-6.69, 2.94, 18.75], [-9.37, 3.62, 19.14], [-8.03, 0.9, 19.14], [-9.37, 5.35, 20.11], [-8.03, 2.62, 20.11], [-7.99, 4.36, 21.04], [-9.38, 1.63, 21.07], [-6.73, 2.27, 21.54], [-5.36, 5.04, 21.49], [-6.7, 4.03, 22.48], [-5.36, 1.29, 22.47], [-5.42, 3.0, 23.48], [-6.51, 0.22, 23.61], [-9.33, 1.07, 23.75], [-8.16, 3.95, 23.67], [-9.37, 2.83, 24.76], [-8.09, 0.12, 24.72], [-7.63, 2.08, 25.2], [-9.67, 4.53, 25.52], [-0.01, 2.88, 48.32], [-2.73, 4.43, 48.0], [-5.36, 3.04, 48.04], [-8.1, 4.47, 47.96], [-2.05, 2.72, 48.25], [-4.51, 4.63, 48.47], [-7.2, 2.85, 48.12], [-9.88, 4.77, 48.31], [-5.28, 0.11, 46.74], [-7.92, 1.91, 46.59], [-10.6, 0.07, 46.67], [-2.62, 1.89, 46.62], [-7.39, 0.08, 46.54], [-9.84, 1.83, 46.71], [-1.9, 0.05, 46.6], [-4.57, 2.06, 46.6], [-10.64, 2.77, 44.99], [-2.57, 4.64, 44.92], [-5.26, 2.85, 44.94], [-8.01, 4.64, 44.91], [-2.06, 2.77, 44.94], [-4.5, 4.6, 45.01], [-7.27, 2.82, 44.93], [-9.96, 4.77, 44.97], [-5.3, 0.05, 43.3], [-7.91, 1.93, 43.3], [-10.62, 0.1, 43.3], [-2.66, 1.92, 43.3], [-7.42, 0.05, 43.3], [-9.83, 1.84, 43.3], [-1.91, 0.09, 43.3], [-4.61, 2.04, 43.3], [-10.66, 2.78, 41.65], [-2.56, 4.66, 41.65], [-5.26, 2.82, 41.65], [-8.02, 4.65, 41.65], [-2.07, 2.78, 41.65], [-4.48, 4.57, 41.65], [-7.26, 2.82, 41.65], [-9.96, 4.77, 41.65], [-5.3, 0.05, 39.99], [-7.91, 1.93, 39.99], [-10.62, 0.1, 39.99], [-2.66, 1.92, 39.99], [-7.42, 0.05, 39.99], [-9.83, 1.84, 39.99], [-1.91, 0.09, 39.99], [-4.61, 2.04, 39.99], [-10.66, 2.78, 38.33], [-2.56, 4.66, 38.33], [-5.26, 2.82, 38.33], [-8.02, 4.65, 38.33], [-2.07, 2.78, 38.33], [-4.48, 4.57, 38.33], [-7.26, 2.82, 38.33], [-9.96, 4.77, 38.33], [-5.3, 0.05, 36.67], [-7.91, 1.93, 36.67], [-10.62, 0.1, 36.67], [-2.66, 1.92, 36.67], [-7.42, 0.05, 36.67], [-9.83, 1.84, 36.67], [-1.91, 0.09, 36.67], [-4.61, 2.04, 36.67], [-10.66, 2.78, 35.01], [-2.56, 4.66, 35.01], [-5.26, 2.82, 35.01], [-8.02, 4.65, 35.01], [-2.07, 2.78, 35.01], [-4.48, 4.57, 35.01], [-7.26, 2.82, 35.01], [-9.96, 4.77, 35.01], [-5.3, 0.05, 33.36], [-7.91, 1.93, 33.36], [-10.62, 0.1, 33.36], [-2.66, 1.92, 33.36], [-7.42, 0.05, 33.36], [-9.83, 1.84, 33.36], [-1.91, 0.09, 33.36], [-4.61, 2.04, 33.36], [-10.66, 2.78, 31.7], [-2.56, 4.66, 31.7], [-5.26, 2.82, 31.7], [-8.02, 4.65, 31.7], [-2.07, 2.78, 31.7], [-4.48, 4.57, 31.7], [-7.26, 2.82, 31.7], [-9.96, 4.77, 31.7], [-5.29, 0.05, 30.03], [-7.92, 1.9, 30.1], [-10.62, 0.11, 30.05], [-2.66, 1.9, 30.1], [-7.42, 0.04, 30.05], [-9.85, 1.86, 30.0], [-1.92, 0.07, 30.05], [-4.61, 2.05, 30.03], [-10.63, 2.82, 28.28], [-2.58, 4.61, 28.38], [-5.23, 2.84, 28.34], [-8.01, 4.61, 28.4], [-2.03, 2.78, 28.5], [-4.51, 4.6, 28.34], [-7.24, 2.8, 28.46], [-9.94, 4.79, 28.41], [-5.36, 0.13, 26.66], [-7.96, 1.81, 27.01], [-10.63, 0.12, 26.77], [-2.63, 1.77, 27.03], [-7.43, 5.43, 26.75], [-9.88, 1.88, 26.55], [-1.85, 5.46, 26.77], [-4.53, 2.06, 26.69]], "relaxed_positions_A": [[-1.26, 4.95, 7.54], [-0.08, 2.22, 7.53], [-1.13, 1.0, 8.52], [-0.22, 3.73, 8.52], [-10.64, 0.15, 9.52], [-1.41, 2.88, 9.52], [-4.02, 3.52, 9.78], [-2.67, 0.79, 9.78], [-3.93, 5.18, 10.8], [-2.76, 2.45, 10.8], [-2.67, 4.19, 11.77], [-4.03, 1.46, 11.77], [-1.36, 2.12, 12.15], [-10.68, 4.85, 12.15], [-1.34, 3.83, 13.12], [0.0, 1.1, 13.12], [0.0, 2.83, 14.09], [-1.34, 0.1, 14.09], [-4.01, 0.79, 14.48], [-2.68, 3.52, 14.48], [-4.01, 2.52, 15.45], [-2.68, 5.25, 15.45], [-2.68, 1.52, 16.42], [-4.01, 4.25, 16.42], [-1.34, 4.94, 16.81], [0.0, 2.21, 16.81], [-1.34, 1.21, 17.78], [0.0, 3.94, 17.78], [0.0, 0.21, 18.75], [-1.34, 2.94, 18.75], [-4.01, 3.62, 19.14], [-2.68, 0.9, 19.14], [-4.01, 5.35, 20.11], [-2.68, 2.62, 20.11], [-2.63, 4.37, 21.02], [-4.03, 1.63, 21.08], [-1.37, 2.27, 21.5], [-10.69, 5.04, 21.46], [-1.32, 4.02, 22.43], [-10.69, 1.32, 22.43], [-0.07, 2.99, 23.45], [-1.13, 0.23, 23.54], [-3.93, 1.07, 23.76], [-2.75, 3.91, 23.62], [-3.94, 2.85, 24.73], [-2.61, 0.13, 24.7], [-2.26, 2.05, 25.24], [-4.08, 4.55, 25.46], [-6.62, 4.95, 7.54], [-5.43, 2.22, 7.53], [-6.48, 1.0, 8.52], [-5.57, 3.73, 8.52], [-5.29, 0.15, 9.52], [-6.76, 2.88, 9.52], [-9.37, 3.52, 9.78], [-8.03, 0.79, 9.78], [-9.29, 5.18, 10.8], [-8.11, 2.45, 10.8], [-8.02, 4.19, 11.77], [-9.38, 1.46, 11.77], [-6.72, 2.12, 12.15], [-5.33, 4.85, 12.15], [-6.69, 3.83, 13.12], [-5.35, 1.1, 13.12], [-5.35, 2.83, 14.09], [-6.69, 0.1, 14.09], [-9.37, 0.79, 14.48], [-8.03, 3.52, 14.48], [-9.37, 2.52, 15.45], [-8.03, 5.25, 15.45], [-8.03, 1.52, 16.42], [-9.37, 4.25, 16.42], [-6.69, 4.94, 16.81], [-5.35, 2.21, 16.81], [-6.69, 1.21, 17.78], [-5.35, 3.94, 17.78], [-5.35, 0.21, 18.75], [-6.69, 2.94, 18.75], [-9.37, 3.62, 19.14], [-8.03, 0.9, 19.14], [-9.37, 5.35, 20.11], [-8.03, 2.62, 20.11], [-7.99, 4.36, 21.05], [-9.38, 1.64, 21.07], [-6.73, 2.27, 21.54], [-5.36, 5.04, 21.5], [-6.69, 4.03, 22.48], [-5.35, 1.3, 22.47], [-5.43, 2.99, 23.5], [-6.5, 0.22, 23.62], [-9.32, 1.09, 23.75], [-8.16, 3.96, 23.67], [-9.37, 2.84, 24.76], [-8.08, 0.12, 24.73], [-7.63, 2.09, 25.22], [-9.67, 4.54, 25.52], [-0.02, 2.88, 48.33], [-2.73, 4.44, 48.01], [-5.37, 3.05, 48.05], [-8.1, 4.48, 47.97], [-2.05, 2.73, 48.25], [-4.51, 4.64, 48.47], [-7.2, 2.86, 48.13], [-9.89, 4.78, 48.32], [-5.29, 0.11, 46.74], [-7.92, 1.92, 46.6], [-10.61, 0.08, 46.68], [-2.62, 1.89, 46.63], [-7.39, 0.08, 46.55], [-9.85, 1.84, 46.72], [-1.91, 0.06, 46.61], [-4.57, 2.07, 46.61], [-10.65, 2.78, 45.0], [-2.58, 4.64, 44.93], [-5.27, 2.85, 44.95], [-8.02, 4.65, 44.92], [-2.06, 2.77, 44.95], [-4.5, 4.61, 45.01], [-7.27, 2.82, 44.94], [-9.97, 4.78, 44.98], [-5.31, 0.06, 43.31], [-7.91, 1.94, 43.31], [-10.62, 0.1, 43.31], [-2.67, 1.93, 43.31], [-7.43, 0.06, 43.31], [-9.84, 1.84, 43.31], [-1.91, 0.1, 43.31], [-4.62, 2.04, 43.31], [-10.66, 2.79, 41.65], [-2.56, 4.67, 41.65], [-5.27, 2.83, 41.65], [-8.02, 4.66, 41.65], [-2.07, 2.79, 41.65], [-4.48, 4.57, 41.65], [-7.26, 2.83, 41.65], [-9.97, 4.77, 41.65], [-5.31, 0.06, 40.0], [-7.91, 1.94, 40.0], [-10.62, 0.1, 40.0], [-2.67, 1.93, 40.0], [-7.43, 0.06, 40.0], [-9.84, 1.84, 40.0], [-1.91, 0.1, 40.0], [-4.62, 2.04, 39.99], [-10.66, 2.79, 38.34], [-2.56, 4.67, 38.34], [-5.27, 2.83, 38.34], [-8.02, 4.66, 38.34], [-2.07, 2.79, 38.34], [-4.48, 4.57, 38.34], [-7.26, 2.83, 38.34], [-9.97, 4.77, 38.34], [-5.31, 0.06, 36.68], [-7.91, 1.94, 36.68], [-10.62, 0.1, 36.68], [-2.67, 1.93, 36.68], [-7.43, 0.06, 36.68], [-9.84, 1.84, 36.68], [-1.91, 0.1, 36.68], [-4.62, 2.04, 36.68], [-10.66, 2.79, 35.02], [-2.56, 4.67, 35.02], [-5.27, 2.83, 35.02], [-8.02, 4.66, 35.02], [-2.07, 2.79, 35.02], [-4.48, 4.57, 35.02], [-7.26, 2.83, 35.02], [-9.97, 4.77, 35.02], [-5.31, 0.06, 33.36], [-7.91, 1.94, 33.36], [-10.62, 0.1, 33.36], [-2.67, 1.93, 33.36], [-7.43, 0.06, 33.36], [-9.84, 1.84, 33.36], [-1.91, 0.1, 33.36], [-4.62, 2.04, 33.36], [-10.66, 2.79, 31.71], [-2.56, 4.67, 31.71], [-5.27, 2.83, 31.71], [-8.02, 4.66, 31.71], [-2.07, 2.79, 31.71], [-4.48, 4.57, 31.71], [-7.26, 2.83, 31.71], [-9.97, 4.77, 31.71], [-5.3, 0.06, 30.03], [-7.93, 1.91, 30.1], [-10.63, 0.12, 30.05], [-2.67, 1.9, 30.11], [-7.42, 0.04, 30.06], [-9.86, 1.87, 30.0], [-1.92, 0.08, 30.05], [-4.61, 2.06, 30.04], [-10.64, 2.82, 28.28], [-2.59, 4.62, 28.38], [-5.23, 2.85, 28.34], [-8.02, 4.61, 28.41], [-2.03, 2.78, 28.51], [-4.52, 4.61, 28.33], [-7.24, 2.8, 28.47], [-9.95, 4.8, 28.42], [-5.37, 0.13, 26.64], [-7.98, 1.8, 27.02], [-10.63, 0.12, 26.77], [-2.64, 1.77, 27.04], [-7.44, 5.42, 26.75], [-9.88, 1.89, 26.56], [-1.85, 5.46, 26.78], [-4.53, 2.06, 26.7]], "largest_force_eV_per_A": 0.077}, "run_times": ["structure search with the learned potential PET-MAD and D3 (208 atoms): 365 s on 16 vCPUs (Intel Xeon).", "r²SCAN+rVV10 potentials and edges of a bulk crystal in our DFT code, 2 runs (6 to 8 atoms): 7 to 13 s each on 16 vCPUs (AMD EPYC, Intel Xeon).", "HSE06 band edges of a bulk crystal in our DFT code, 2 runs (6 to 8 atoms): 8 to 9 s each on 16 vCPUs (AMD EPYC, Intel Xeon).", "r²SCAN+rVV10 relaxation of a slab in our DFT code, 3 runs (96 to 208 atoms): 85 to 321 s each on 16 vCPUs (AMD EPYC, Intel Xeon).", "r²SCAN+rVV10 single point of a slab in our DFT code, 3 runs (96 to 208 atoms): 41 to 207 s each on 16 vCPUs (AMD EPYC)."]}